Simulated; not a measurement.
{"material": "Pmc2₁ AlGaN₂(100) [wurtzite (11-20)] on Pnna BiNbO₄(010)", "family": "junctions of semiconductors and insulators", "design": {"substrate": "BiNbO4", "film": "AlGaN2", "fit": 1}, "method": "One abrupt interface between two stoichiometric slabs in vacuum, at 0 K, with the film strained to the substrate. Indices are on the axes of each space group's standard setting. Each crystal was relaxed beforehand in r²SCAN+rVV10 in VASP. The learned potential PET-MAD ranked its faces and endings, and with D3 chose the arrangement, and but for magnetic metals and some other magnets set the film's thinning and inner displacements and each slab's far face, which DFT holds as they are. r²SCAN+rVV10 in our DFT code (PAW, 480 eV, dipole correction) relaxed up to 6 Å on each side of the interface, and the same atoms of each slab alone, for up to three pairs of endings. The values are those of the pair with the highest work of separation less the cost of its two cuts, which is the potential's less what the bare slabs gain in DFT. Band edges are those of the unstrained bulk crystals in HSE06, plus any spin–orbit shift from r²SCAN in VASP, lined up by the atoms' potentials in each slab's middle, and followed to the interface along any field there.", "check_against_measurements": {"summary": "The valence offsets were compared with published measurements on 103 pairs, whatever face was measured, and the conduction offsets on 40, many of them derived from measured gaps. They were 0.91 and 0.93 eV off (root mean square). Half of the valence offsets were within 0.38 eV, but 19 missed by over 1 eV, and the worst by 3.9 eV. Sorted afterwards, those with a face that is said to be made neutral by a partly filled plane, or with a warning of a field, did no better than predicting no change, and those with a gap of over 6 eV were about 1.2 eV off. The work and the dipole are unchecked. About a fifth of the library was added after this comparison: most of its magnets, ordered alloys and semimetals, every crystal of over 24 atoms, and those with Pr, Nd or a noble gas.", "properties": {"valence offset": {"bar": "missed, with a mean error in a change of 0.92 eV, against a bar of 0.35 and 1.76 for predicting no change", "least_change_taken_as_resolved": "0.95 eV"}, "conduction offset": {"bar": "missed, with a mean error in a change of 0.70 eV, against a bar of 0.35 and 1.42 for predicting no change", "least_change_taken_as_resolved": "0.95 eV"}}}, "warnings": ["Under this face, AlGaN₂'s ordered cell has planes with unlike shares of Ga and Al, where a random alloy's are alike. So its bare levels and the values belong to this ordering and ending, and needn't be the alloy's.", "AlGaN₂ is a small ordered cell, which stands for a crystal whose mixed atoms are usually disordered. Its gap and band edges may differ from a random one's by a few tenths of an eV.", "Nothing tests how far the two crystals would react in time, or whether this interface could be grown. Other faces, endings or oxygen contents can give very different values."], "caution": "Some of these results are doubtful; see the notes after them.", "substrate": {"formula": "BiNbO4", "space_group": "Pnna", "lattice_lengths_A": [5.681, 11.672, 4.98], "face": "(010)", "cells_in_the_ending": 1, "outer_planes_before_relaxing": "Bi, O₂ at 1.2 Å, O₂ at 2.2 Å, Nb₂ at 2.9 Å (the cut goes through a plane of Bi₂, and leaves it partly filled, with Bi)", "on_the_relaxed_bare_face": "each element's outermost atom lies at a depth of 0.0 Å for Bi, 0.5 Å for O and 2.1 Å for Nb", "hse06_gap_eV": 4.14, "r2scan_rvv10_gap_without_spin_orbit_coupling_eV": 3.42, "spin_orbit_coupling_included": true, "bare_ionisation_energy_eV": 5.98, "bare_electron_affinity_eV": 1.84}, "film": {"formula": "AlGaN2", "space_group": "Pmc2_1", "lattice_lengths_A": [3.141, 5.435, 5.088], "face": "(100)", "cells_in_the_ending": 1, "outer_planes_before_relaxing": "Al₂N₂, Ga₂N₂ at 1.6 Å", "on_the_relaxed_bare_face": "each element's outermost atom lies at a depth of 0.0 Å for N, 0.2 Å for Al and 1.5 Å for Ga", "note": "The lattice lengths are the unstrained crystal's, and the bare levels the strained film's.", "hse06_gap_eV": 4.39, "r2scan_rvv10_gap_without_spin_orbit_coupling_eV": 3.55, "spin_orbit_coupling_included": true, "bare_ionisation_energy_eV": 6.72, "bare_electron_affinity_eV": 2.33}, "fit": "1 cell of AlGaN₂(100) on 1 of BiNbO₄(010), with [001] along [001], in 28.3 Å² and 96 atoms; the film is strained by +4.5% and −2.1% in the plane and −0.7% along its normal", "values": {"valence_offset_eV": 1.46, "conduction_offset_eV": 1.71, "work_of_separation_J_per_m2": 1.66, "shortest_distance_across_A": 1.88, "interface_dipole_eV": 2.2, "alignment": "staggered (type II), with the lower conduction edge in BiNbO₄ and the higher valence edge in AlGaN₂"}, "standard_errors": {}, "definitions": {"valence_offset_eV": "The film's valence edge less the substrate's.", "conduction_offset_eV": "The film's conduction edge less the substrate's.", "work_of_separation_J_per_m2": "The energy to part the interface into two relaxed slabs, with the film still strained.", "shortest_distance_across_A": "The shortest distance between an atom of the substrate and one of the film.", "interface_dipole_eV": "How far joining raises the film's levels against the substrate's, from where a common vacuum level puts them."}, "search": ["the learned potential PET-MAD, with D3's dispersion, relaxed 32 placings of 2 pairs of endings, and has a work of separation of 1.79 J/m² for this one", "BiNbO₄ ends, before relaxing and in one cell of its face, in Bi, O₂ at 1.2 Å, O₂ at 2.2 Å, Nb₂ at 2.9 Å (the cut goes through a plane of Bi₂, and leaves it partly filled, with Bi)", "AlGaN₂ ends, before relaxing and in one cell of its face, in Al₂N₂, Ga₂N₂ at 1.6 Å", "AlGaN₂'s indices are on its ordered cell's axes, and its (100) is the (11-20) face of its parent wurtzite"], "other_endings": ["in the same DFT with AlGaN₂ ending in Ga₂N₂, Al₂N₂ at 1.6 Å, which ranks 0.45 J/m² behind: valence offset +1.00 eV, conduction offset +1.25 eV, dipole +2.07 eV and work of separation 1.20 J/m², with a bare ionisation energy of 7.05 eV for AlGaN₂ and Ga–O nearest across (its joined cell's furthest atom, of Bi, moved 0.97 Å)"], "bonding": "shortest distance across 1.88 Å (Al–O, the film's atom first); contacts within 1.17 times their covalent radii and 0.7 Å of both atoms' shortest: Al–O 7.1 per nm² at 1.88–1.90 Å, N–Bi 3.5 per nm² at 2.16 Å", "structure": {"cell_A": [[4.98, 0.0, 0.0], [0.0, 5.681, 0.0], [0.0, 0.0, 53.76]], "symbols": "Bi O O O O Nb Nb O O O O Bi Bi O O O O Nb Nb O O O O Bi Bi O O O O Nb Nb O O O O Bi Bi O O O O Nb Nb O O O O Bi Ga Ga N N Al Al N N Ga Ga N N Al Al N N Ga Ga N N Al Al N N Ga Ga N N Al Al N N Ga Ga N N Al Al N N Ga Ga N N Al Al N N", "substrate_atoms": 48, "positions_from_the_learned_potential_A": [[3.58, 4.16, 6.57], [0.29, 5.04, 7.29], [4.37, 2.34, 7.15], [2.46, 0.7, 8.35], [2.59, 3.71, 8.37], [3.71, 1.89, 8.91], [1.11, 4.85, 9.03], [4.96, 0.7, 9.7], [0.07, 3.49, 9.67], [2.04, 5.19, 10.78], [2.89, 2.36, 10.68], [3.61, 4.26, 11.88], [1.37, 1.42, 11.88], [2.91, 0.47, 13.03], [2.07, 3.31, 13.03], [4.96, 4.88, 14.13], [0.02, 2.04, 14.13], [1.24, 3.7, 14.8], [3.73, 0.86, 14.8], [2.51, 4.88, 15.47], [2.47, 2.04, 15.47], [4.56, 0.47, 16.56], [0.42, 3.31, 16.56], [3.86, 4.26, 17.71], [1.12, 1.42, 17.71], [0.42, 5.21, 18.87], [4.56, 2.37, 18.87], [2.47, 0.8, 19.96], [2.51, 3.64, 19.96], [3.73, 1.98, 20.63], [1.24, 4.82, 20.63], [0.02, 0.8, 21.3], [4.96, 3.64, 21.3], [2.07, 5.21, 22.4], [2.91, 2.37, 22.4], [3.61, 4.26, 23.55], [1.37, 1.42, 23.55], [3.09, 0.59, 24.6], [1.92, 3.44, 24.64], [4.65, 4.53, 25.97], [0.4, 1.67, 26.1], [1.2, 3.59, 26.53], [3.77, 0.74, 26.43], [2.16, 5.17, 26.95], [2.82, 2.25, 26.81], [4.15, 0.43, 28.45], [0.92, 3.28, 28.44], [1.35, 0.92, 28.57], [4.15, 2.36, 47.01], [1.66, 0.85, 47.01], [0.98, 2.57, 47.19], [3.47, 0.65, 47.19], [1.56, 3.53, 45.71], [4.05, 5.37, 45.71], [3.44, 3.57, 45.69], [0.95, 5.34, 45.69], [4.05, 2.55, 44.09], [1.56, 0.67, 44.09], [1.03, 2.58, 44.12], [3.52, 0.64, 44.12], [1.57, 3.52, 42.56], [4.06, 5.39, 42.56], [3.45, 3.57, 42.56], [0.96, 5.33, 42.56], [4.05, 2.56, 41.0], [1.56, 0.67, 41.0], [1.03, 2.57, 41.0], [3.52, 0.65, 41.0], [1.56, 3.52, 39.44], [4.05, 5.39, 39.44], [3.45, 3.57, 39.44], [0.96, 5.34, 39.44], [4.05, 2.56, 37.88], [1.56, 0.67, 37.88], [1.03, 2.57, 37.88], [3.52, 0.65, 37.88], [1.56, 3.52, 36.33], [4.05, 5.39, 36.33], [3.45, 3.57, 36.32], [0.96, 5.34, 36.33], [4.04, 2.56, 34.75], [1.56, 0.68, 34.79], [1.02, 2.58, 34.76], [3.51, 0.66, 34.77], [1.57, 3.53, 33.2], [4.05, 5.39, 33.2], [3.45, 3.57, 33.21], [0.96, 5.34, 33.26], [4.03, 2.58, 31.58], [1.58, 0.71, 31.77], [1.0, 2.58, 31.62], [3.51, 0.68, 31.63], [1.59, 3.64, 30.13], [4.08, 5.28, 30.14], [3.39, 3.62, 30.15], [0.94, 5.35, 30.31]], "relaxed_positions_A": [[3.58, 4.16, 6.57], [0.29, 5.04, 7.29], [4.37, 2.34, 7.15], [2.46, 0.7, 8.35], [2.59, 3.71, 8.37], [3.71, 1.89, 8.91], [1.11, 4.85, 9.03], [4.96, 0.7, 9.7], [0.07, 3.49, 9.67], [2.04, 5.19, 10.78], [2.89, 2.36, 10.68], [3.61, 4.26, 11.88], [1.37, 1.42, 11.88], [2.91, 0.47, 13.03], [2.07, 3.31, 13.03], [4.96, 4.88, 14.13], [0.02, 2.04, 14.13], [1.24, 3.7, 14.8], [3.73, 0.86, 14.8], [2.51, 4.88, 15.47], [2.47, 2.04, 15.47], [4.56, 0.47, 16.56], [0.42, 3.31, 16.56], [3.86, 4.26, 17.71], [1.12, 1.42, 17.71], [0.42, 5.21, 18.87], [4.56, 2.37, 18.87], [2.47, 0.8, 19.96], [2.51, 3.64, 19.96], [3.73, 1.98, 20.63], [1.24, 4.82, 20.63], [0.02, 0.8, 21.3], [4.96, 3.64, 21.3], [2.07, 5.21, 22.4], [2.91, 2.37, 22.4], [3.61, 4.26, 23.55], [1.37, 1.42, 23.55], [3.09, 0.58, 24.59], [1.92, 3.43, 24.63], [4.66, 4.53, 25.95], [0.39, 1.68, 26.06], [1.2, 3.58, 26.54], [3.77, 0.73, 26.42], [2.15, 5.17, 26.94], [2.82, 2.24, 26.79], [4.15, 0.4, 28.43], [0.91, 3.27, 28.42], [1.35, 0.88, 28.59], [4.15, 2.32, 47.0], [1.66, 0.81, 47.01], [0.98, 2.53, 47.19], [3.47, 0.61, 47.19], [1.56, 3.49, 45.71], [4.05, 5.33, 45.71], [3.44, 3.53, 45.69], [0.95, 5.29, 45.69], [4.05, 2.51, 44.09], [1.56, 0.63, 44.09], [1.03, 2.54, 44.12], [3.52, 0.6, 44.12], [1.56, 3.48, 42.56], [4.06, 5.35, 42.56], [3.45, 3.53, 42.56], [0.96, 5.29, 42.56], [4.05, 2.52, 41.0], [1.56, 0.63, 41.0], [1.02, 2.53, 41.0], [3.51, 0.61, 41.0], [1.56, 3.48, 39.44], [4.05, 5.35, 39.44], [3.44, 3.52, 39.44], [0.96, 5.3, 39.44], [4.05, 2.52, 37.88], [1.56, 0.63, 37.88], [1.02, 2.53, 37.88], [3.51, 0.61, 37.88], [1.56, 3.48, 36.33], [4.05, 5.35, 36.32], [3.44, 3.52, 36.32], [0.96, 5.3, 36.33], [4.05, 2.52, 34.76], [1.56, 0.64, 34.8], [1.02, 2.54, 34.76], [3.51, 0.62, 34.76], [1.57, 3.49, 33.2], [4.05, 5.35, 33.2], [3.45, 3.53, 33.2], [0.96, 5.3, 33.26], [4.03, 2.54, 31.58], [1.59, 0.68, 31.78], [1.01, 2.54, 31.6], [3.52, 0.63, 31.62], [1.6, 3.6, 30.13], [4.08, 5.23, 30.14], [3.4, 3.56, 30.12], [0.95, 5.31, 30.3]], "largest_force_eV_per_A": 0.063}, "notes_on_the_results": {"known_limit": "BiNbO₄'s gap here, which adds spin–orbit shifts from r²SCAN in VASP to HSE06's edges at a set of k-points, is probably wider than HSE06's own. ", "warnings": ["BiNbO₄'s bare levels, and so the dipole, are those of its partly filled plane, and may be far from a real surface's. So may the line-up, where the crystals hardly bond."]}, "run_times": ["structure search with the learned potential PET-MAD and D3 (96 atoms): 283 s on 16 vCPUs (AMD EPYC).", "r²SCAN+rVV10 potentials and edges of a bulk crystal in our DFT code, 2 runs (8 to 24 atoms): 5 to 6 s each on 16 vCPUs (AMD EPYC).", "HSE06 band edges of a bulk crystal in our DFT code (24 atoms): 8 s on 60 vCPUs (AMD EPYC).", "HSE06 band edges of a bulk crystal in our DFT code (8 atoms): 7 s on 16 vCPUs (AMD EPYC).", "r²SCAN+rVV10 relaxation of a slab in our DFT code, 5 runs (48 to 96 atoms): 31 to 385 s each on 16 vCPUs (AMD EPYC).", "r²SCAN+rVV10 single point of a slab in our DFT code, 5 runs (48 to 96 atoms): 12 to 171 s each on 16 vCPUs (AMD EPYC, Intel Xeon)."]}